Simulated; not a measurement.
{"formula": "Fr2NaEuI6", "space_group": "Fm-3m", "property": "Bader charges", "method": {"name": "r²SCAN+rVV10, with Bader's analysis of the density", "program": "our DFT code", "known_error": "In our tests on over 100 crystals, our DFT code's and VASP's mean charges of an element differed by 0.01 e in the median, and by about 0.3 e at most, in perchlorates, where our DFT code's match a calculation with all the electrons."}, "notes": ["A Bader charge is not an oxidation state: in a salt it's usually smaller, and in an alloy it also counts how the atoms share the space.", "Our own script averages the atoms' charges, and gives any maximum of the density on a bond between two like atoms of a non-metal or metalloid to those atoms.", "Electrons between the atoms, as in an electride, count as an atom's unless the density has a maximum there.", "The values leave out spin–orbit coupling.", "The remaining notes are on the crystal's structure and ground state.", "Nearly all the compounds of Fr from which the hull is built are copies of like elements' compounds, so a missing competing phase is likelier than usual.", "r²SCAN can make the volume of a compound of divalent Eu 5% too small."], "caution": "The crystal's structure or ground state is in some doubt; see the notes after the results.", "structure": {"cell": {"a": 12.242}, "sites": [["Fr", "8c", 0.25, 0.25, 0.25], ["Na", "4a", 0, 0, 0], ["Eu", "4b", 0.5, 0.5, 0.5], ["I", "24e", 0.2491, 0, 0]], "relaxed_in": "r²SCAN+rVV10", "starting_structure": "a guess, made by putting other elements into another crystal's structure, with its cell estimated from like compounds, by learned potentials and a fit to DFT's volumes"}, "values": {"mean_charges_e": {"Fr": 0.86, "Na": 0.86, "Eu": 1.7, "I": -0.71}, "mean_basin_volumes_Å3": {"Fr": 49.3, "Na": 9.2, "Eu": 19.2, "I": 54.8}}, "ground_state": {"method": "r²SCAN+rVV10", "program": "our DFT code", "energy_above_hull_meV_per_atom": 17, "magnetic_order": "ferromagnetic", "kind_of_order_is_decided_in_this_method": false}, "notes_on_the_results": {"notes": ["The remaining notes are on the crystal's structure and ground state.", "The magnetic order is undecided, since the lowest states are too close to rank with confidence.", "A distortion to a lower symmetry strains the crystal by up to 1.5%, which is averaged out in the structure that is given.", "r²SCAN puts europium's filled 4f states too high, which often closes a gap, and then makes its magnetic order unreliable. In that functional the crystal's electrons nearly fill whole bands, so the real one may well be a semiconductor.", "r²SCAN+rVV10 can choose the wrong magnetic order in a metal."]}, "run_times": {"this_property": ["Our DFT code, r²SCAN+rVV10 single point with Bader charges (10 atoms, 6×6×6 k-mesh, spin-polarised): 2.1 min on 16 vCPUs (Intel Xeon)."]}}